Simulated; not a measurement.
{"material": "I-4 Cu₂ZnSnS₄(100) on P-4m2 AlGaAs₂(001) [zincblende (100)]", "family": "junctions of semiconductors and insulators", "design": {"substrate": "AlGaAs2", "film": "Cu2ZnSnS4", "fit": 1}, "method": "One abrupt interface between two stoichiometric slabs in vacuum, at 0 K, with the film strained to the substrate. Indices are on the axes of each space group's standard setting. Each crystal was relaxed beforehand in r²SCAN+rVV10 in VASP. The learned potential PET-MAD ranked its faces and endings, and with D3 chose the arrangement, and but for magnetic metals and some other magnets set the film's thinning and inner displacements and each slab's far face, which DFT holds as they are. r²SCAN+rVV10 in our DFT code (PAW, 480 eV, dipole correction) relaxed up to 6 Å on each side of the interface, and the same atoms of each slab alone, for up to three pairs of endings. The values are those of the pair with the highest work of separation less the cost of its two cuts, which is the potential's less what the bare slabs gain in DFT. A further search with PET-MAD and D3 then tried AlGaAs₂(001) and Cu₂ZnSnS₄(100) with endings that keep alternate atoms of a plane, as on a chessboard. Its best pair of endings was relaxed in the same way, with its next if that was within 0.5 J/m², unless the potential put them over 1.5 J/m² behind the first search's best. They're ranked against single points of the first search's leading pair on that build. In that ranking the cuts' costs are from the bare slabs' DFT energies. Any lead of under 0.4 J/m² then counts as a tie, as does one against a further pair that rests on the cost of a slab whose two faces are unlike. Band edges are those of the unstrained bulk crystals in HSE06, plus any spin–orbit shift, lined up by the atoms' potentials in each slab's middle, and followed to the interface along any field there. The spin–orbit shifts of AlGaAs₂ and Cu₂ZnSnS₄ are from r²SCAN in VASP.", "check_against_measurements": {"summary": "The valence offsets were compared with published measurements on 103 pairs, whatever face was measured, and the conduction offsets on 40, many of them derived from measured gaps. They were 0.91 and 0.93 eV off (root mean square). Half of the valence offsets were within 0.38 eV, but 19 missed by over 1 eV, and the worst by 3.9 eV. Sorted afterwards, those with a face that is said to be made neutral by a partly filled plane, or with a warning of a field, did no better than predicting no change, and those with a gap of over 6 eV were about 1.2 eV off. The work and the dipole are unchecked. About a fifth of the library was added after this comparison: most of its magnets, ordered alloys and semimetals, every crystal of over 24 atoms, and those with Pr, Nd or a noble gas.", "properties": {"valence offset": {"bar": "missed, with a mean error in a change of 0.92 eV, against a bar of 0.35 and 1.76 for predicting no change", "least_change_taken_as_resolved": "0.95 eV"}, "conduction offset": {"bar": "missed, with a mean error in a change of 0.70 eV, against a bar of 0.35 and 1.42 for predicting no change", "least_change_taken_as_resolved": "0.95 eV"}}}, "known_limit": "Our DFT code often warns that a k-mesh, which is shifted off Γ, lacks the crystal's symmetry. For 107 bulk crystals with that warning, the HSE06 gaps were within 0.1 eV of VASP's. Its effect on the slabs is untested.", "warnings": ["Under this face, AlGaAs₂'s ordered cell has planes with unlike shares of Ga and Al, where a random alloy's are alike. So its bare levels and the values belong to this ordering and ending, and needn't be the alloy's.", "AlGaAs₂ is a small ordered cell, which stands for a crystal whose mixed atoms are usually disordered. Its gap and band edges may differ from a random one's by a few tenths of an eV.", "Nothing tests how far the two crystals would react in time, or whether this interface could be grown. Other faces, endings or oxygen contents can give very different values."], "caution": "Some of these results are doubtful; see the notes after them.", "substrate": {"formula": "AlGaAs2", "space_group": "P-4m2", "lattice_lengths_A": [3.996, 3.996, 5.672], "face": "(001)", "cells_in_the_ending": 2, "outer_planes_before_relaxing": "As, Al₂ at 1.4 Å, As₂ at 2.8 Å", "on_the_relaxed_bare_face": "each element's outermost atom lies at a depth of 0.0 Å for As, 1.8 Å for Al and 4.5 Å for Ga", "hse06_gap_eV": 1.75, "r2scan_rvv10_gap_without_spin_orbit_coupling_eV": 1.46, "spin_orbit_coupling_included": true, "bare_ionisation_energy_eV": null, "bare_electron_affinity_eV": null}, "film": {"formula": "Cu2ZnSnS4", "space_group": "I-4", "lattice_lengths_A": [5.396, 5.396, 10.769], "face": "(100)", "cells_in_the_ending": 1, "outer_planes_before_relaxing": "S₂, Cu₂ZnSn at 1.4 Å, S₄ at 2.7 Å (the cut goes through a plane of S₄, and leaves it partly filled, with S₂)", "on_the_relaxed_bare_face": "each element's outermost atom lies at a depth of 0.0 Å for S, 1.0 Å for Sn, 1.5 Å for Cu and 1.6 Å for Zn", "note": "The lattice lengths are the unstrained crystal's, and the bare levels the strained film's.", "hse06_gap_eV": 1.33, "r2scan_rvv10_gap_without_spin_orbit_coupling_eV": 0.49, "spin_orbit_coupling_included": true, "bare_ionisation_energy_eV": null, "bare_electron_affinity_eV": null}, "fit": "1 cell of Cu₂ZnSnS₄(100) on 4 of AlGaAs₂(001), in 63.9 Å² and 136 atoms; the film is strained by +5.0% and +4.7% in the plane and −6.9% along its normal", "values": {"valence_offset_eV": 0.04, "conduction_offset_eV": -0.38, "work_of_separation_J_per_m2": null, "shortest_distance_across_A": 2.32, "interface_dipole_eV": null, "alignment": "between types I and II, as the two valence edges are nearly level"}, "standard_errors": {"work_of_separation_J_per_m2": null, "valence_offset_eV": 0.04, "conduction_offset_eV": 0.04, "interface_dipole_eV": null, "shortest_distance_across_A": 0.01}, "definitions": {"valence_offset_eV": "The film's valence edge less the substrate's.", "conduction_offset_eV": "The film's conduction edge less the substrate's.", "work_of_separation_J_per_m2": "The energy to part the interface into two relaxed slabs, with the film still strained.", "shortest_distance_across_A": "The shortest distance between an atom of the substrate and one of the film.", "interface_dipole_eV": "How far joining raises the film's levels against the substrate's, from where a common vacuum level puts them.", "standard_errors": "Rough allowances for tied endings, a field in a slab, charge in r²SCAN's bands or a semimetal's gap on the k-mesh. They aren't statistical, and leave out the method's own error."}, "search": ["AlGaAs₂(001) is made neutral by a partly filled outer plane, and ends, before relaxing and in 2 cells of its face, in As, Al₂ at 1.4 Å, As₂ at 2.8 Å", "Cu₂ZnSnS₄ ends, before relaxing and in one cell of its face, in S₂, Cu₂ZnSn at 1.4 Å, S₄ at 2.7 Å (the cut goes through a plane of S₄, and leaves it partly filled, with S₂)", "AlGaAs₂'s indices are on its ordered cell's axes, and its (001) is the (100) face of its parent zincblende"], "other_endings": null, "bonding": "shortest distance across 2.32 Å (S–Al, the film's atom first); contacts within 1.17 times their covalent radii and 0.7 Å of both atoms' shortest: S–Al 6.3 per nm² at 2.32–2.46 Å, Cu–As 3.1 per nm² at 2.35–2.36 Å, Zn–As 1.6 per nm² at 2.44 Å, Sn–As 1.6 per nm² at 2.56 Å", "structure": {"cell_A": [[3.996, 3.996, 0.0], [-7.992, 7.992, 0.0], [0.0, 0.0, 60.48]], "symbols": "As Ga Ga As As Al Al As As Ga Ga As As Al Al As As Ga Ga As As Al Al As As Ga Ga As As Al Al As As Ga Ga As As Al Al As As Ga Ga As As Al Al As As Ga Ga As As Al Al As As Ga Ga As As Al Al As S S Cu Cu Zn Sn S S S S Cu Cu Zn Sn S S S S Cu Cu Zn Sn S S S S Cu Cu Zn Sn S S S S Cu Cu Zn Sn S S S S Cu Cu Zn Sn S S S S Cu Cu Zn Sn S S S S Cu Cu Zn Sn S S S S Cu Cu Zn Sn S S", "substrate_atoms": 64, "positions_from_the_learned_potential_A": [[2.0, 3.99, 7.39], [3.48, 4.0, 9.19], [0.51, 4.0, 9.18], [0.0, 5.99, 10.52], [-0.0, 2.0, 10.52], [-2.0, 5.97, 11.94], [-2.0, 2.02, 11.95], [2.0, 4.0, 13.36], [-2.0, 4.0, 13.36], [0.0, 0.0, 14.78], [0.0, 4.0, 14.78], [0.0, 5.99, 16.2], [0.0, 2.0, 16.2], [-2.0, 5.99, 17.61], [-2.0, 2.0, 17.61], [2.0, 4.0, 19.03], [-2.0, 4.0, 19.03], [0.0, 0.0, 20.45], [0.0, 4.0, 20.45], [0.0, 5.99, 21.87], [0.0, 2.0, 21.87], [-2.0, 5.99, 23.28], [-2.0, 2.0, 23.28], [1.99, 4.0, 24.7], [-2.0, 4.0, 24.68], [0.01, 0.02, 26.1], [-0.02, 4.01, 26.11], [0.02, 6.0, 27.54], [-0.03, 2.01, 27.54], [-1.97, 5.87, 28.95], [-2.01, 2.06, 28.99], [-2.01, 3.99, 30.42], [-2.0, 7.98, 7.39], [-0.51, 7.99, 9.19], [-3.49, 7.99, 9.18], [-4.0, 9.99, 10.52], [-4.0, 5.99, 10.52], [-5.99, 9.97, 11.94], [-5.99, 6.02, 11.95], [-2.0, 7.99, 13.36], [-5.99, 7.99, 13.36], [-4.0, 4.0, 14.78], [-4.0, 7.99, 14.78], [-4.0, 9.99, 16.2], [-4.0, 5.99, 16.2], [2.0, 2.0, 17.61], [-5.99, 5.99, 17.61], [-2.0, 7.99, 19.03], [-5.99, 7.99, 19.03], [-4.0, 4.0, 20.45], [-4.0, 7.99, 20.45], [-4.0, 9.99, 21.87], [-4.0, 5.99, 21.87], [2.0, 2.0, 23.28], [-5.99, 5.99, 23.28], [-1.99, 7.99, 24.7], [-6.0, 7.99, 24.68], [0.02, 7.97, 26.11], [-4.01, 7.98, 26.09], [-4.0, 9.99, 27.52], [-3.96, 5.99, 27.53], [1.98, 2.12, 28.88], [-1.98, 9.92, 28.85], [-6.15, 8.0, 30.18], [-4.01, 9.85, 53.09], [-0.77, 6.3, 52.89], [-0.05, 7.6, 51.37], [0.02, 4.81, 51.57], [-3.89, 11.27, 51.44], [-3.95, 7.64, 52.08], [-1.99, 4.09, 50.56], [1.91, 3.97, 50.61], [-1.98, 8.08, 50.33], [-6.03, 8.04, 50.4], [1.93, 2.04, 49.28], [-6.01, 6.07, 49.23], [-1.99, 6.06, 49.19], [-2.01, 2.01, 49.23], [-4.05, 10.05, 48.07], [-4.03, 5.92, 47.98], [0.06, 2.01, 47.89], [-0.05, 5.99, 47.82], [-0.03, 8.01, 46.7], [-0.01, 4.0, 46.7], [-3.99, 11.98, 46.7], [-4.01, 8.0, 46.71], [-2.02, 4.05, 45.54], [1.97, 3.91, 45.5], [-1.94, 8.01, 45.4], [-6.06, 8.0, 45.35], [1.97, 2.01, 44.19], [-2.01, 9.99, 44.19], [-2.0, 5.98, 44.19], [1.98, 6.0, 44.2], [-4.01, 10.05, 43.03], [-4.02, 5.91, 42.99], [0.06, 2.02, 42.88], [-0.07, 6.0, 42.84], [-0.03, 8.01, 41.68], [-0.01, 4.0, 41.68], [-3.99, 11.98, 41.68], [-4.01, 8.0, 41.69], [-2.02, 4.05, 40.52], [1.97, 3.91, 40.47], [-1.94, 8.01, 40.37], [-6.06, 8.0, 40.33], [1.97, 2.01, 39.17], [-2.01, 9.99, 39.17], [-2.0, 5.98, 39.17], [1.98, 6.0, 39.18], [-4.01, 10.05, 38.01], [-4.02, 5.91, 37.96], [0.06, 2.02, 37.86], [-0.07, 6.0, 37.82], [-0.03, 8.01, 36.65], [-0.01, 4.0, 36.66], [-3.99, 11.98, 36.66], [-4.01, 8.0, 36.66], [-2.02, 4.07, 35.52], [1.97, 3.93, 35.44], [-1.94, 8.01, 35.34], [-6.06, 8.01, 35.31], [1.95, 2.02, 34.16], [-5.98, 6.0, 34.16], [-1.97, 5.97, 34.15], [-2.03, 2.03, 34.15], [-4.01, 10.04, 33.0], [-4.01, 5.93, 32.94], [0.05, 1.99, 32.84], [-0.07, 5.96, 32.77], [-0.04, 7.99, 31.65], [0.04, 3.97, 31.59], [3.89, 3.98, 31.65], [-4.05, 8.0, 31.65], [1.97, 4.01, 30.24], [-1.92, 7.98, 30.24]], "relaxed_positions_A": [[2.0, 3.99, 7.39], [3.48, 4.0, 9.19], [0.51, 4.0, 9.18], [0.0, 5.99, 10.52], [-0.0, 2.0, 10.52], [-2.0, 5.97, 11.94], [-2.0, 2.02, 11.95], [2.0, 4.0, 13.36], [-2.0, 4.0, 13.36], [0.0, 0.0, 14.78], [0.0, 4.0, 14.78], [0.0, 5.99, 16.2], [0.0, 2.0, 16.2], [-2.0, 5.99, 17.61], [-2.0, 2.0, 17.61], [2.0, 4.0, 19.03], [-2.0, 4.0, 19.03], [0.0, 0.0, 20.45], [0.0, 4.0, 20.45], [0.0, 5.99, 21.87], [0.0, 2.0, 21.87], [-2.0, 5.99, 23.28], [-2.0, 2.0, 23.28], [2.0, 3.99, 24.71], [-2.0, 4.0, 24.68], [0.02, 0.02, 26.11], [-0.02, 4.01, 26.12], [0.01, 5.99, 27.54], [-0.03, 2.0, 27.53], [-1.97, 5.87, 28.96], [-2.01, 2.05, 29.0], [-2.01, 3.99, 30.4], [-2.0, 7.98, 7.39], [-0.51, 7.99, 9.19], [-3.49, 7.99, 9.18], [-4.0, 9.99, 10.52], [-4.0, 5.99, 10.52], [-5.99, 9.97, 11.94], [-5.99, 6.02, 11.95], [-2.0, 7.99, 13.36], [-5.99, 7.99, 13.36], [-4.0, 4.0, 14.78], [-4.0, 7.99, 14.78], [-4.0, 9.99, 16.2], [-4.0, 5.99, 16.2], [2.0, 2.0, 17.61], [-5.99, 5.99, 17.61], [-2.0, 7.99, 19.03], [-5.99, 7.99, 19.03], [-4.0, 4.0, 20.45], [-4.0, 7.99, 20.45], [-4.0, 9.99, 21.87], [-4.0, 5.99, 21.87], [2.0, 2.0, 23.28], [-5.99, 5.99, 23.28], [-2.0, 7.99, 24.71], [-6.0, 7.99, 24.68], [0.02, 7.97, 26.12], [-4.02, 7.98, 26.1], [-4.0, 9.99, 27.52], [-3.96, 5.99, 27.52], [1.98, 2.12, 28.9], [-1.98, 9.92, 28.87], [-6.15, 8.0, 30.19], [-4.0, 9.86, 53.12], [-0.76, 6.3, 52.92], [-0.05, 7.6, 51.39], [0.02, 4.82, 51.59], [-3.89, 11.28, 51.47], [-3.94, 7.64, 52.1], [-1.99, 4.1, 50.59], [1.92, 3.97, 50.64], [-1.98, 8.09, 50.36], [-6.03, 8.05, 50.42], [1.93, 2.05, 49.31], [-6.01, 6.08, 49.25], [-1.99, 6.06, 49.22], [-2.01, 2.02, 49.25], [-4.04, 10.06, 48.1], [-4.03, 5.92, 48.01], [0.07, 2.02, 47.92], [-0.05, 6.0, 47.85], [-0.03, 8.01, 46.73], [-0.0, 4.0, 46.73], [-3.99, 11.98, 46.73], [-4.01, 8.0, 46.74], [-2.01, 4.06, 45.57], [1.97, 3.92, 45.52], [-1.94, 8.02, 45.42], [-6.06, 8.01, 45.38], [1.97, 2.02, 44.22], [-2.0, 10.0, 44.22], [-1.99, 5.99, 44.22], [1.98, 6.0, 44.22], [-4.01, 10.06, 43.06], [-4.02, 5.92, 43.01], [0.06, 2.02, 42.91], [-0.06, 6.01, 42.87], [-0.03, 8.01, 41.7], [-0.0, 4.0, 41.71], [-3.99, 11.98, 41.71], [-4.01, 8.0, 41.71], [-2.01, 4.06, 40.55], [1.97, 3.92, 40.5], [-1.94, 8.02, 40.4], [-6.06, 8.01, 40.36], [1.97, 2.02, 39.19], [-2.0, 10.0, 39.2], [-1.99, 5.99, 39.2], [1.98, 6.0, 39.2], [-4.01, 10.06, 38.04], [-4.02, 5.92, 37.99], [0.06, 2.02, 37.89], [-0.06, 6.01, 37.84], [-0.03, 8.01, 36.68], [-0.0, 4.0, 36.69], [-3.99, 11.98, 36.69], [-4.01, 8.0, 36.69], [-2.01, 4.07, 35.53], [1.97, 3.94, 35.46], [-1.94, 8.01, 35.36], [-6.05, 8.01, 35.33], [1.95, 2.03, 34.16], [-5.98, 6.0, 34.17], [-1.96, 5.97, 34.16], [-2.03, 2.04, 34.16], [-4.01, 10.04, 33.01], [-4.02, 5.92, 32.95], [0.05, 2.0, 32.85], [-0.06, 5.97, 32.78], [-0.04, 7.99, 31.61], [0.03, 3.98, 31.58], [3.88, 3.98, 31.66], [-4.06, 7.99, 31.66], [1.96, 4.01, 30.24], [-1.92, 7.97, 30.23]], "largest_force_eV_per_A": 0.02}, "notes_on_the_results": {"warnings": ["The slab of AlGaAs₂ carries a field, by which its levels are put 0.15 eV higher at the interface than in its middle. The values are less sure for that.", "Alone, the slab of AlGaAs₂ has states deep in its gap, as a face that isn't fully reconstructed does. Its bare levels, the dipole and the work may therefore be far from a real surface's, and so may the line-up where the crystals hardly bond.", "Alone, the slab of Cu₂ZnSnS₄ has states deep in its gap, as a face that isn't fully reconstructed does. Its bare levels, the dipole and the work may therefore be far from a real surface's, and so may the line-up where the crystals hardly bond.", "The joined cell has next to no gap in r²SCAN, so the offsets depend on how the states there are filled.", "Another arrangement ties with the reported one, so its values could have come first.", "A pair of endings that didn't go on to DFT is about as low in the potential, and the standard errors don't allow for it.", "Cu₂ZnSnS₄(100) may also end in a second chessboard, whose atoms have other neighbours than those of the one that was tried.", "The comparison with measurements was made on an earlier build than this pair's runs, and wasn't repeated on theirs."], "why_null": "Values of bare_ionisation_energy_eV, bare_electron_affinity_eV, work_of_separation_J_per_m2, interface_dipole_eV and other_endings that aren't known to be sound are left out."}, "run_times": ["structure search with the learned potential PET-MAD and D3 (136 atoms): 280 s on 16 vCPUs (AMD EPYC).", "r²SCAN+rVV10 potentials and edges of a bulk crystal in our DFT code, 2 runs (4 to 8 atoms): 7 to 14 s each on 16 vCPUs (AMD EPYC, Intel Xeon).", "HSE06 band edges of a bulk crystal in our DFT code, 2 runs (4 to 8 atoms): 9 to 19 s each on 16 vCPUs (AMD EPYC).", "r²SCAN+rVV10 relaxation of a slab in our DFT code, 5 runs (64 to 136 atoms): 142 to 1,488 s each on 16 vCPUs (Intel Xeon).", "r²SCAN+rVV10 single point of a slab in our DFT code, 5 runs (64 to 136 atoms): 34 to 403 s each on 16 vCPUs (Intel Xeon).", "structure search with the learned potential PET-MAD and D3 (136 atoms): 545 s on 16 vCPUs (AMD EPYC).", "r²SCAN+rVV10 single point of a slab in our DFT code, 3 runs (136 atoms): 284 to 534 s each on 16 vCPUs (Intel Xeon).", "r²SCAN+rVV10 single point of a slab in our DFT code, 5 runs (64 to 72 atoms): 39 to 232 s each on 8 vCPUs (AMD EPYC, Intel Xeon).", "potentials and band edges of a bulk crystal in our DFT code, in r²SCAN+rVV10, 2 runs (4 to 8 atoms): 4 to 9 s each on 16 vCPUs (AMD EPYC, Intel Xeon).", "r²SCAN+rVV10 relaxation of a slab in our DFT code, 3 runs (72 to 136 atoms): 73 to 474 s each on 16 vCPUs (AMD EPYC, Intel Xeon).", "r²SCAN+rVV10 relaxation of a slab in our DFT code, 2 runs (64 atoms): 171 to 268 s each on 8 vCPUs (Intel Xeon).", "energies of bare slabs, with their faces cut and relaxed, in the learned potential PET-MAD with D3, 2 runs (72 atoms): 42 to 44 s each on 4 vCPUs (AMD EPYC).", "HSE06 band edges of AlGaAs₂, at listed points and over the zone, in our DFT code (4 atoms): 11 s on 16 vCPUs (AMD EPYC).", "HSE06 band edges of Cu₂ZnSnS₄, at listed points and over the zone, in our DFT code (8 atoms): 18 s on 16 vCPUs (AMD EPYC)."]}